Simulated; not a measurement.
{"formula": "Ba4NiZn3", "space_group": "Pmm2", "property": "plasma frequency and Fermi velocity", "method": {"name": "r²SCAN", "program": "The DFT code and BoltzTraP2 26.3.1", "known_error": "In our tests on 28 metals, its plasma frequencies missed the measured ones by 13% in the median and were mostly too high, most of all in the magnets Fe and FeSn, at 1.7 and 2.6 times the measured."}, "notes": ["BoltzTraP2 interpolated the bands from 336 irreducible k-points. The sums over the Fermi surface are at 300 K, without spin–orbit coupling. The plasma frequency is Drude's, unscreened. All electrons are taken to have one mean free path λ, which isn't calculated. Correlations that make electrons heavier are left out."], "caution": "The crystal's structure or ground state is in some doubt; see the notes after the results.", "structure": {"cell": {"a": 4.545, "b": 4.615, "c": 13.536}, "sites": [["Ba", "1a", 0, 0, 0], ["Ba", "1b", 0, 0.5, 0.4893], ["Ba", "1c", 0.5, 0, 0.7145], ["Ba", "1d", 0.5, 0.5, 0.2332], ["Ni", "1a", 0, 0, 0.3391], ["Zn", "1b", 0, 0.5, 0.8098], ["Zn", "1c", 0.5, 0, 0.4073], ["Zn", "1d", 0.5, 0.5, 0.9056]], "relaxed_in": "r²SCAN", "starting_structure": "a guess, made by putting other elements into a known structure and scaling its cell"}, "values": {"plasma_frequency_eV": 2.76, "rms_fermi_velocity_1e5_m_per_s": 3.56, "resistivity_times_mean_free_path_1e-16_ohm_m2": 25.0, "lowest_plasma_frequency_eV": 1.93, "highest_plasma_frequency_eV": 3.55, "resistivity_times_mean_free_path_along_best_axis_1e-16_ohm_m2": 16.9, "resistivity_times_mean_free_path_along_worst_axis_1e-16_ohm_m2": 44.1}, "ground_state": {"method": "r²SCAN", "program": "dft", "energy_above_hull_meV_per_atom": 74, "magnetic_order": "none"}, "notes_on_the_results": {"notes": ["The plasma frequency is 3.55 eV along a, 2.54 along b and 1.93 along c, with a root mean square of 2.76. On their own k-mesh, these sums have 0.81 states per eV and atom at the Fermi level.", "The resistivity times λ is 16.9 × 10⁻¹⁶ Ω m² along a, 26.5 along b and 44.1 along c, with a harmonic mean of 25.0.", "The remaining notes are on the crystal's structure and ground state.", "The crystal's relaxation moved far from the starting structure."]}, "run_times": {"this_property": ["r²SCAN single point with band energies (8 atoms, 144 k-points, bands at 60 k-points): 41 s on 4 vCPUs (AMD EPYC).", "r²SCAN single point with band energies, 4 runs (8 atoms, 144 k-points): from 19 s (bands at 144 k-points) to 30 s (bands at 320 k-points) on 16 vCPUs (AMD EPYC), summing to 1.7 min.", "BoltzTraP2, band interpolation and Boltzmann transport, 3 runs (8 atoms, 8 bands): from 2 s (60 irreducible k-points) to 3 s (336 irreducible k-points) on 4 vCPUs (AMD EPYC), summing to 8 s.", "Together these used 30 vCPU-minutes."]}}